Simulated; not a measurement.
{"formula": "CaTi2O5", "space_group": "Pbam", "property": "elastic stiffness", "method": {"name": "r²SCAN, from the stresses under strains of about 1% with the atoms relaxed, at 0 K", "program": "dft", "known_error": "In our tests of r²SCAN on semiconductors and insulators without moments, the bulk modulus was typically 6% from the measured one (167 crystals), and the shear modulus 4%, mostly too high (57)."}, "notes": ["The constants are the independent ones, in Voigt's notation, with x along a and y in the plane of a and b.", "The first three moduli are a polycrystal's, as Hill's means of Reuss's and Voigt's bounds, and they give the sound speeds and the Debye temperature. The hydrostatic bulk modulus is a single crystal's, in the limit of zero pressure. The minimum conductivity is Cahill's estimate of what vibrations alone would carry in the same solid fully disordered, at high temperature, and isn't the crystal's.", "An elastically stable crystal can still have unstable vibrations.", "The remaining notes are on the crystal's structure and ground state.", "In a wide-gap oxide of Ti, V, Nb, Ta, Mo or W, the gap in r²SCAN is typically 0 to 15% below the measured edge of absorption, by our tests."], "structure": {"cell": {"a": 7.559, "b": 8.531, "c": 5.854}, "sites": [["Ca", "4g", 0.1362, 0.3353, 0], ["Ti", "4e", 0, 0, 0.2407], ["Ti", "4h", 0.1152, 0.6424, 0.5], ["O", "4f", 0, 0.5, 0.2871], ["O", "4g", 0.1566, 0.0564, 0], ["O", "4h", 0.1585, 0.0742, 0.5], ["O", "8i", 0.1046, 0.7946, 0.2606]], "relaxed_in": "r²SCAN", "starting_structure": "a guess, made by putting other elements into another crystal's structure, and relaxing or resizing it with learned potentials"}, "values": {"bulk_modulus_GPa": 142, "shear_modulus_GPa": 69.3, "young_modulus_GPa": 179, "poisson_ratio": 0.29, "elastically_stable": true, "elastic_constants_GPa": {"C11": 166, "C12": 99.0, "C13": 92.8, "C22": 295, "C23": 95.7, "C33": 295, "C44": 74.8, "C55": 56.7, "C66": 69.7}, "density_g_per_cm3": 3.8, "hydrostatic_bulk_modulus_GPa": 137, "bulk_modulus_bounds_GPa": [137, 148], "shear_modulus_bounds_GPa": [67.1, 71.5], "universal_anisotropy_index": 0.4, "bulk_over_shear_modulus": 2.06, "young_moduli_along_x_y_z_GPa": [119, 230, 236], "linear_compressibilities_along_x_y_z_per_TPa": [4.27, 1.44, 1.58], "longitudinal_sound_speed_km_per_s": 7.86, "transverse_sound_speed_km_per_s": 4.27, "mean_sound_speed_km_per_s": 4.77, "debye_temperature_K": 623, "minimum_lattice_thermal_conductivity_W_per_m_K": 1.8}, "ground_state": {"method": "r²SCAN", "program": "dft", "energy_above_hull_meV_per_atom": 0, "magnetic_order": "none"}, "run_times": {"this_property": ["r²SCAN relaxation in a fixed cell for the elastic constants, 7 runs (32 atoms, 48 k-points): from 15 s (1 step) to 34 s (6 steps) on 16 vCPUs (AMD EPYC), summing to 2.7 min."]}}